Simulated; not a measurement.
{"formula": "LaAsS", "space_group": "Pnma", "property": "orbital make-up of the electronic states", "method": {"name": "r²SCAN, with Löwdin's projections of the states", "program": "our DFT code", "known_error": "In our tests on 61 crystals, our DFT code and VASP agreed within 0.05 eV on a centre and 1 point on a share nine times in ten, but another choice of orbitals often changes a share by 10 to 60% of itself, and typically moves a centre by 0.1 eV, or by 0.3 for an early metal's d and 0.7 for a metal's p."}, "notes": ["Our DFT code projects the states on free atoms' orbitals, made orthogonal by Löwdin's method, and our own script averages over energy, so counts and shares are approximate.", "A shell's centre is the mean energy of the middle 80% of its filled states, over all its element's atoms, and its marks are the means around their 10% and 90% points. Its count includes its share of the bonds, so a formally empty shell has one too.", "Energies are from the valence-band top, and states are counted down to −12 eV, or −17 for La 5d, As 4s, As 4p and S 3p. A shell may have gaps between its marks, so its centre is a mean and needn't be a level. Weight in a distant band can pull a mark far out, and the centre too.", "The shares of the highest filled and the lowest empty state are means over any states that are degenerate with them. Those within 0.3 eV can differ, since a flatter band nearby can outweigh that state.", "The rest of the states lies in shells that aren't named, such as most elements' outer s, or in no orbital, as between the atoms. Most metals' empty p shells aren't projected on, so their neighbours' counts and shares take in part of that weight.", "The d shell of La is wide enough to take in part of the neighbours' states, so its weight in the filled states can be too high.", "The f shell of La is empty in the free atom, so its count is mixed in from other states, and its weight in the filled states depends much on the projection.", "r²SCAN puts the empty f levels of La too low, so their share of the lowest empty states can be too high.", "The remaining notes are on the crystal's structure and ground state.", "A crystal with this formula and space group has been made, but this one began from another, predicted structure, and needn't have the same arrangement of atoms."], "caution": "The crystal's structure or ground state is in some doubt; see the notes after the results.", "values": {"filled_shells": {"La 5d": {"electrons_per_atom": 1.9, "centre_eV": null, "lower_mark_eV": null, "upper_mark_eV": -0.8}, "La 4f": {"electrons_per_atom": 0.2, "centre_eV": -1.83, "lower_mark_eV": -4.1, "upper_mark_eV": -0.4}, "As 4s": {"electrons_per_atom": 1.7, "centre_eV": -10.27, "lower_mark_eV": -12.9, "upper_mark_eV": -5.5}, "As 4p": {"electrons_per_atom": 3.4, "centre_eV": null, "lower_mark_eV": null, "upper_mark_eV": -0.6}, "S 3p": {"electrons_per_atom": 4.7, "centre_eV": -2.61, "lower_mark_eV": -3.8, "upper_mark_eV": -1.5}}, "shares_within_0.3_eV_of_the_valence_band_top_percent": {"As 4p": 54, "La 5d": 31, "S 3p": 7, "La 4f": 5, "As 4s": 1, "the rest": 2}, "shares_within_0.3_eV_of_the_conduction_band_bottom_percent": {"As 4p": 47, "La 5d": 33, "As 4s": 8, "La 4f": 5, "S 3p": 3, "the rest": 4}, "shares_of_the_highest_filled_state_percent": {"As 4p": 74, "La 5d": 11, "As 4s": 7, "La 4f": 4, "S 3p": 2, "the rest": 1}, "shares_of_the_lowest_empty_state_percent": {"As 4p": 64, "La 5d": 14, "As 4s": 10, "La 4f": 5, "S 3p": 3, "the rest": 4}}, "structure": {"cell": {"a": 5.751, "b": 5.74, "c": 17.665}, "sites": [["La", "4c", 0.0099, 0.25, 0.1439], ["La", "4c", 0.4893, 0.25, 0.8501], ["As", "8d", 0.213, 0.0332, 0.5021], ["S", "4c", 0.0087, 0.25, 0.3123], ["S", "4c", 0.4926, 0.25, 0.6831]], "relaxed_in": "r²SCAN", "starting_structure": "a guess, made by putting other elements into another crystal's structure, and relaxing or resizing it with learned potentials"}, "ground_state": {"method": "r²SCAN", "program": "our DFT code", "energy_above_hull_meV_per_atom": 0, "magnetic_order": "none"}, "notes_on_the_results": {"notes": ["Part of La 5d lies far down, among the s bands, which pull its lower mark down to −11.6 eV, and can pull its centre too, which comes out at −3.51 eV, so neither is given as a value.", "Part of As 4p lies far down, among the s bands, which pull its lower mark down to −7.3 eV, and can pull its centre too, which comes out at −2.54 eV, so neither is given as a value.", "The remaining notes are on the crystal's structure and ground state.", "Learned potentials relaxed some other structures of this formula and put them higher, and DFT didn't calculate them, so one may still be lower.", "In r²SCAN, a gap as narrow as this crystal's is often half the real one, or less."]}, "run_times": {"this_property": ["Our DFT code, r²SCAN single point with density of states (24 atoms, 75 k-points, 400-point k-mesh for the density of states): 90 s on 16 vCPUs (AMD EPYC)."]}}